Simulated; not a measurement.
{"formula": "Fr2TcF6", "space_group": "P-3m1", "property": "altermagnetism and spin splitting", "method": {"name": "r²SCAN", "program": "dft", "known_error": "Its classing of a given order agreed with a second analysis for all 137 antiferromagnets in our tests, so it is as sure as the calculated order and structure."}, "notes": ["These values belong to the calculated collinear order, which may well not be the real one, and another order would have others.", "The values leave out spin–orbit coupling.", "The remaining notes are on the crystal's structure and ground state.", "Nearly all the compounds of Fr from which the hull is built are copies of like elements' compounds, so a missing competing phase is likelier than usual.", "r²SCAN can choose the wrong magnetic order, or give one to a crystal that really has none."], "caution": "The crystal's structure or ground state is in some doubt; see the notes after the results.", "structure": {"cell": {"a": 6.397, "c": 5.082}, "sites": [["Fr", "2d", "1/3", "2/3", 0.2975], ["Tc", "1a", 0, 0, 0], ["F", "6i", 0.1464, 0.8536, 0.7877]], "relaxed_in": "r²SCAN", "starting_structure": "a guess, made by putting other elements into another crystal's structure, with its cell estimated from like compounds, by learned potentials and a fit to DFT's volumes"}, "values": {"is_altermagnet": false, "largest_spin_moment_within_a_sphere_μB": 1.73}, "ground_state": {"method": "r²SCAN", "program": "dft", "energy_above_hull_meV_per_atom": 0, "magnetic_order": "antiferromagnetic", "kind_of_order_is_decided_in_this_method": false}, "notes_on_the_results": {"notes": ["In the calculated order, spins are opposed in all of the Tc–Tc pairs at 5.08 Å and in 2/3 at 6.40 Å. The real crystal's pattern can be another.", "It isn't an altermagnet, since a translation takes one spin's atoms to the other's, which makes the two spins' bands the same at every k-point. None of the orders that were searched is one.", "The remaining notes are on the crystal's structure and ground state.", "The magnetic order is undecided, since the lowest states are too close to rank with confidence.", "Without a U, the gap in r²SCAN of a compound with moments on an open d shell can be several times too narrow."]}}